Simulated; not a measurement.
{"property": "how strain changes a point defect's energies", "host": "silicon", "formula": "Si", "defect": "Au on a site of Si paired with an interstitial F", "symbol": "Au_Si–F_i", "method": "Plane-wave PAW DFT, in a supercell of 256 sites with one k-point away from Γ, Gaussian smearing of 0.01 eV and no symmetry, at 0 K and without vibrations, dispersion or spin–orbit coupling. Each charge starts from its own lowest site, structure and spin, which a search of many sites, rebonded shapes and random moves had found in r²SCAN and HSE06, without strain and with an older build. Other low shapes or spins were tried again here, and any that came lower was taken. HSE06 relaxed the atoms to 0.005 eV/Å without strain, and to 0.01 at each strain of the series. DD-r²SCAN and r²SCAN each moved the atoms again, without strain. Each method has its own lattice and elastic constants, and its cutoff's middle is 510 eV in HSE06, 570 eV in DD-r²SCAN and 570 eV in r²SCAN. DD-r²SCAN is a dielectric-dependent global hybrid on r²SCAN, whose 8.5% of exact exchange is the inverse of r²SCAN's optical permittivity. G₀W₀ gives only the slope of the host's gap, on r²SCAN's orbitals and lattice and among 6×6×6 k-points, and warned that its gap or screening isn't converged. Each relaxed cell was searched for lower electronic states, with an open shell's net spin held. A strained one starts from the unstrained structure and magnetic order, so another form may come lower under strain. Dipoles come from the stress less the perfect supercell's, averaged over the defect's own symmetry. Charged formation energies have Kumagai and Oba's correction, with r²SCAN's static permittivity and its slope in the strain. Their dipoles take the band edge's own slope, in place of the program's estimated offset.", "known_error": "Against measurements, and as a share of their mean size, HSE06 missed the volumes of 12 dopants in Si, Ge, GaAs and diamond by 20% on average, the pressure shifts of 16 levels in Si, Ge, GaAs and InP by 19%, and the traceless dipoles of 6 defects in Si and diamond by 26%, with every clear sign right. Most of those levels' shifts are largely the band's own. No other host was checked, and so no oxide or nitride.", "definitions": "Strain and stress are positive in tension. The conventional cell's a lies along x and its b in the plane of x and y, and tensors are listed as xx, yy, zz, yz, xz and xy. The elastic dipole is minus the formation energy's slope in the strain, with the atoms' chemical potentials fixed. The relaxation volume is that energy's slope in the pressure, where 1 Å³ is 6.24 meV/GPa. It's the crystal's change of volume at a fixed number of sites. An atom's listed neighbours are only its nearest, and may leave out bonds that are over about a tenth longer. A charged defect's values depend on where its electrons go, and have the Fermi level tied to the valence band's top unless they name the conduction band. Where a strain splits either edge, dipoles and slopes take its mean, while the series takes the highest valence state and the lowest conduction one. Under biaxial strain the crystal is a film on the named plane with a free face, and under uniaxial stress a bar along the named direction with free sides, both by linear elasticity. Slopes are for the printed orientation under each equivalent plane or direction. The series takes at each sign the one that lowers the energy most, as if the defect could turn. Each charge is oriented and turned by itself, so the difference of two charges' printed slopes needn't be a level's.", "notes": ["At the charge 0: Another spin lay close in the search, so the spin is uncertain.", "By the search it can also take the charge +2, at which it wasn't strained.", "At a biaxial strain of -2% in HSE06, the charge +1 may have changed its form, as an atom moved 0.36 Å.", "At a biaxial strain of +2% in HSE06, the charge +1 may have changed its form, as an atom moved 0.48 Å.", "At a biaxial strain of -2% in HSE06, the charge 0 may have changed its form, as an atom moved 0.43 Å.", "At a biaxial strain of -1% in HSE06, the charge 0 may have changed its form, as an atom moved 0.31 Å.", "At a biaxial strain of +1% in HSE06, the charge 0 may have changed its form, as an atom moved 0.31 Å.", "At a biaxial strain of +2% in HSE06, the charge 0 may have changed its form, as an atom moved 0.44 Å.", "At a biaxial strain of -2% in HSE06, the charge -1 may have changed its form, as an atom moved 0.50 Å."], "host_crystal": {"space_group": "Fd-3m", "a_b_c_Å": {"HSE06": [5.439, 5.439, 5.439], "DD-r²SCAN": [5.438, 5.438, 5.438], "r²SCAN": [5.444, 5.444, 5.444]}, "volume_per_atom_Å3": {"HSE06": 20.11, "DD-r²SCAN": 20.1, "r²SCAN": 20.17}, "bulk_modulus_GPa": {"HSE06": 98, "DD-r²SCAN": 99, "r²SCAN": 97}, "elastic_constants_in_HSE06_GPa": {"C11": 169, "C12": 63, "C44": 81}, "band_gap_eV": {"HSE06": 1.14, "DD-r²SCAN": 1.13, "r²SCAN": 0.77}, "gap_under_pressure_meV_per_GPa": {"HSE06": -17.8, "DD-r²SCAN": -17.0, "r²SCAN": -17.7, "G₀W₀": -15.4}, "dipole_to_add_per_unit_charge_for_the_conduction_band_in_HSE06_eV": [-1.7, -1.7, -1.7, 0.0, 0.0, 0.0]}, "states": [{"charge": 1, "net_spin_μB": 1, "structure_in_HSE06": {"point_group_within_0.04_Å": "m", "in_words": "One Au lies between the sites, with 3 Si at 2.44 to 2.45 Å, 1 F at 2.58 Å and 3 Si at 2.88 to 2.90 Å. One F lies between the sites, with 1 Si at 1.62 Å. A site of Si, which in the perfect crystal has 4 neighbours at a mean 2.35 Å, is empty, with 3 Si at 2.52 to 2.57 Å and 1 Si at 2.74 Å from its middle. The host's other largest moves are Si by 0.38 Å. The largest moments, in μB, are 0.19 on Si, 0.19 on Si and 0.14 on Au.", "nearest_atoms_Å": ["Au 0.75 0.82 0.75", "F -0.68 -0.78 -0.68", "Si -1.65 -1.64 -1.65", "Si 1.40 -1.44 1.41", "Si 1.47 1.42 -1.51", "Si -1.51 1.42 1.47", "Si 2.71 0.02 2.71", "Si -0.06 2.76 2.74", "Si 2.74 2.76 -0.06"]}, "Bader_charges_and_volumes_in_HSE06": "Au -0.70 e and 24.3 Å³; F -0.93 e and 14.5 Å³", "elastic_dipole_eV": {"HSE06": [9.8, 8.4, 9.8, 6.1, 1.8, 6.1], "DD-r²SCAN": [9.7, 8.3, 9.7, 6.3, 2.0, 6.3], "r²SCAN": [9.7, 8.2, 9.7, 6.3, 2.1, 6.3]}, "relaxation_volume_Å3": {"HSE06": 15.3, "DD-r²SCAN": 15.0, "r²SCAN": 15.2}, "relaxation_volume_with_the_Fermi_level_at_the_conduction_band_Å3": {"HSE06": 12.4, "DD-r²SCAN": 12.3, "r²SCAN": 12.4}, "slopes_of_the_formation_energy": {"meV_per_%_of_biaxial_strain": {"(0 0 1), (1 0 0)": {"HSE06": -110, "DD-r²SCAN": -109, "r²SCAN": -108}, "(0 1 0)": {"HSE06": -133, "DD-r²SCAN": -134, "r²SCAN": -133}}, "meV_per_%_of_strain_under_uniaxial_stress": {"[1 1 0], [0 1 1]": {"HSE06": -116, "DD-r²SCAN": -118, "r²SCAN": -117}, "[1 -1 0], [0 1 -1]": {"HSE06": 14, "DD-r²SCAN": 16, "r²SCAN": 16}, "[1 0 -1]": {"HSE06": -43, "DD-r²SCAN": -42, "r²SCAN": -40}, "[1 0 1]": {"HSE06": -81, "DD-r²SCAN": -84, "r²SCAN": -85}}}}, {"charge": 0, "net_spin_μB": 2, "structure_in_HSE06": {"point_group_within_0.04_Å": "m", "in_words": "One Au lies between the sites, with 3 Si at 2.42 Å and 1 F at 2.50 Å. One F lies between the sites, with 1 Si at 1.61 Å. A site of Si, which in the perfect crystal has 4 neighbours at a mean 2.35 Å, is empty, with 3 Si at 2.54 to 2.55 Å and 1 Si at 2.79 Å from its middle. The host's other largest moves are Si by 0.43 Å. The largest moments, in μB, are 0.31 on Au, 0.24 on Si, 0.24 on Si and 0.24 on Si.", "nearest_atoms_Å": ["Au 0.73 0.75 0.72", "F -0.70 -0.74 -0.68", "Si -1.64 -1.63 -1.64", "Si 1.46 1.48 -1.46", "Si -1.45 1.48 1.46", "Si 1.47 -1.43 1.46"]}, "Bader_charges_and_volumes_in_HSE06": "Au -0.75 e and 24.7 Å³; F -0.93 e and 14.3 Å³", "elastic_dipole_eV": {"HSE06": [10.0, 10.2, 10.0, 4.6, 4.4, 4.6], "DD-r²SCAN": [9.8, 10.4, 9.7, 4.8, 4.1, 5.0], "r²SCAN": [9.6, 10.1, 9.5, 4.8, 4.1, 5.0]}, "relaxation_volume_Å3": {"HSE06": 16.5, "DD-r²SCAN": 16.1, "r²SCAN": 16.1}, "slopes_of_the_formation_energy": {"meV_per_%_of_biaxial_strain": {"(0 0 1), (1 0 0)": {"HSE06": -128, "DD-r²SCAN": -130, "r²SCAN": -127}, "(0 1 0)": {"HSE06": -124, "DD-r²SCAN": -119, "r²SCAN": -116}}, "meV_per_%_of_strain_under_uniaxial_stress": {"[1 1 0], [0 1 1]": {"HSE06": -109, "DD-r²SCAN": -113, "r²SCAN": -112}, "[1 -1 0], [1 0 -1], [0 1 -1]": {"HSE06": -11, "DD-r²SCAN": -10, "r²SCAN": -9}, "[1 0 1]": {"HSE06": -105, "DD-r²SCAN": -99, "r²SCAN": -98}}}}, {"charge": -1, "net_spin_μB": 1, "structure_in_HSE06": {"point_group_within_0.04_Å": "m", "in_words": "One F lies between the sites, with 1 Si at 1.62 Å. One Au has 3 Si at 2.34 to 2.43 Å and 1 F at 2.47 Å, and lies 0.99 Å from a site of Si, which in the perfect crystal has 4 neighbours at a mean 2.35 Å. The host's other largest moves are Si by 0.47 Å. The largest moments, in μB, are 0.22 on Si and 0.18 on Au.", "nearest_atoms_Å": ["Au -1.04 0.47 0.46", "F 1.04 -0.47 -0.46", "Si 1.40 -1.58 -1.58", "Si -1.76 -1.48 1.55", "Si -1.76 1.55 -1.48", "Si 0.97 1.43 1.43"]}, "Bader_charges_and_volumes_in_HSE06": "F -0.93 e and 13.2 Å³; Au -0.94 e and 26.7 Å³", "elastic_dipole_eV": {"HSE06": [9.6, 9.8, 9.8, -1.9, -6.2, -6.2], "DD-r²SCAN": [9.5, 9.7, 9.7, -2.2, -6.3, -6.3], "r²SCAN": [9.3, 9.5, 9.5, -1.8, -6.2, -6.2]}, "relaxation_volume_Å3": {"HSE06": 16.0, "DD-r²SCAN": 15.6, "r²SCAN": 15.6}, "relaxation_volume_with_the_Fermi_level_at_the_conduction_band_Å3": {"HSE06": 18.8, "DD-r²SCAN": 18.4, "r²SCAN": 18.4}, "slopes_of_the_formation_energy": {"meV_per_%_of_biaxial_strain": {"(0 0 1), (0 1 0)": {"HSE06": -122, "DD-r²SCAN": -121, "r²SCAN": -118}, "(1 0 0)": {"HSE06": -126, "DD-r²SCAN": -125, "r²SCAN": -123}}, "meV_per_%_of_strain_under_uniaxial_stress": {"[1 1 0], [1 0 1]": {"HSE06": 10, "DD-r²SCAN": 10, "r²SCAN": 11}, "[1 -1 0], [1 0 -1]": {"HSE06": -123, "DD-r²SCAN": -123, "r²SCAN": -122}, "[0 1 1]": {"HSE06": -39, "DD-r²SCAN": -36, "r²SCAN": -38}, "[0 1 -1]": {"HSE06": -79, "DD-r²SCAN": -82, "r²SCAN": -77}}}}], "levels": [{"transition": "(+1/0)", "above_the_valence_band_eV": {"HSE06": 0.4, "DD-r²SCAN": 0.34, "r²SCAN": 0.2}, "growth_of_its_distance_from_the_valence_band_meV_per_GPa": {"HSE06": 8, "DD-r²SCAN": 7, "r²SCAN": 6}, "growth_of_its_distance_from_the_conduction_band_meV_per_GPa": {"HSE06": -25, "DD-r²SCAN": -24, "r²SCAN": -23}}, {"transition": "(0/-1)", "above_the_valence_band_eV": {"HSE06": 0.89, "DD-r²SCAN": 0.86, "r²SCAN": 0.67}, "growth_of_its_distance_from_the_valence_band_meV_per_GPa": {"HSE06": -3, "DD-r²SCAN": -3, "r²SCAN": -3}, "growth_of_its_distance_from_the_conduction_band_meV_per_GPa": {"HSE06": -15, "DD-r²SCAN": -14, "r²SCAN": -15}}], "agreement_of_the_methods": "Each of the defect's volumes and slopes has 3 methods. Of the 25 that aren't close to zero, they agree on every sign, and their range is a median 4% of the largest size. They agree on the order of the charges' volumes.", "series_in_HSE06": {"hydrostatic_pressure": {"volume_change_%": [-1.5, 0.0, 1.5], "pressure_GPa": [1.52, 0.0, -1.42], "band_gap_eV": [1.109, 1.136, 1.162], "charge_+1": {"change_in_formation_energy_meV": [141, 0, -140], "the_same_at_the_conduction_band_meV": [114, 0, -114], "mean_distance_from_Au_to_its_3_nearest_Si_Å": [2.437, 2.446, 2.455], "mean_distance_from_F_to_its_1_nearest_Si_Å": [1.616, 1.616, 1.617]}, "charge_0": {"change_in_formation_energy_meV": [152, 0, -150], "mean_distance_from_Au_to_its_3_nearest_Si_Å": [2.41, 2.417, 2.425], "mean_distance_from_F_to_its_1_nearest_Si_Å": [1.606, 1.607, 1.608]}, "charge_-1": {"change_in_formation_energy_meV": [146, 0, -146], "mean_distance_from_F_to_its_1_nearest_Si_Å": [1.622, 1.621, 1.619], "mean_distance_from_Au_to_its_3_nearest_Si_Å": [2.363, 2.371, 2.378]}, "(+1/0)_above_the_valence_band_eV": [0.406, 0.395, 0.385], "(0/-1)_above_the_valence_band_eV": [0.887, 0.893, 0.897]}, "biaxial_strain_on_(0 0 1)_unless_another_is_named": {"strain_%": [-2.0, -1.0, 0.0, 1.0, 2.0], "stress_GPa": [-3.92, -1.9, 0.0, 1.8, 3.49], "volume_change_per_unit_strain": 1.26, "band_gap_eV": [0.89, 1.015, 1.136, 0.965, 0.8], "rise_of_the_valence_top_beyond_its_mean_slope_meV": [97, 46, 0, 86, 169], "what_spin–orbit_coupling_would_add_to_that_rise_meV": [0, 0, 0, -14, -15], "charge_+1": {"plane": ["(0 0 1)", "(0 0 1)", null, "(0 1 0)", "(0 1 0)"], "change_in_formation_energy_meV": [220, 127, 0, -64, -158], "the_same_at_the_conduction_band_meV": [-27, 6, 0, -235, -494], "mean_distance_from_Au_to_its_3_nearest_Si_Å": [2.43, 2.438, 2.446, 2.452, 2.457], "mean_distance_from_F_to_its_1_nearest_Si_Å": [1.615, 1.615, 1.616, 1.616, 1.619]}, "charge_0": {"plane": ["(0 1 0)", "(0 1 0)", null, "(0 0 1)", "(0 0 1)"], "change_in_formation_energy_meV": [186, 108, 0, -144, -310], "mean_distance_from_Au_to_its_3_nearest_Si_Å": [2.403, 2.409, 2.417, 2.422, 2.427], "mean_distance_from_F_to_its_1_nearest_Si_Å": [1.613, 1.611, 1.607, 1.612, 1.615]}, "charge_-1": {"plane": ["(0 0 1)", "(0 0 1)", null, "(1 0 0)", "(1 0 0)"], "change_in_formation_energy_meV": [82, 60, 0, -216, -438], "mean_distance_from_F_to_its_1_nearest_Si_Å": [1.619, 1.621, 1.621, 1.619, 1.615], "mean_distance_from_Au_to_its_3_nearest_Si_Å": [2.359, 2.364, 2.371, 2.377, 2.384]}, "(+1/0)_above_the_valence_band_eV": [0.362, 0.376, 0.395, 0.315, 0.243], "(0/-1)_above_the_valence_band_eV": [0.789, 0.845, 0.893, 0.822, 0.765]}, "uniaxial_stress_along_[1 1 0]_unless_another_is_named": {"strain_%": [-1.0, 0.0, 1.0], "stress_GPa": [-1.76, 0.0, 1.7], "volume_change_per_unit_strain": 0.59, "band_gap_eV": [1.027, 1.136, 1.048], "rise_of_the_valence_top_beyond_its_mean_slope_meV": [74, 0, 40], "what_spin–orbit_coupling_would_add_to_that_rise_meV": [-13, 0, -5], "charge_+1": {"direction": ["[1 -1 0]", null, "[1 1 0]"], "change_in_formation_energy_meV": [36, 0, -88], "the_same_at_the_conduction_band_meV": [-73, 0, -176], "mean_distance_from_Au_to_its_3_nearest_Si_Å": [2.437, 2.446, 2.444], "mean_distance_from_F_to_its_1_nearest_Si_Å": [1.616, 1.616, 1.618]}, "charge_0": {"direction": ["[1 -1 0]", null, "[1 1 0]"], "change_in_formation_energy_meV": [6, 0, -122], "mean_distance_from_Au_to_its_3_nearest_Si_Å": [2.411, 2.417, 2.415], "mean_distance_from_F_to_its_1_nearest_Si_Å": [1.608, 1.607, 1.612]}, "charge_-1": {"direction": ["[1 1 0]", null, "[1 -1 0]"], "change_in_formation_energy_meV": [-94, 0, -173], "mean_distance_from_F_to_its_1_nearest_Si_Å": [1.619, 1.621, 1.618], "mean_distance_from_Au_to_its_3_nearest_Si_Å": [2.365, 2.371, 2.372]}, "(+1/0)_above_the_valence_band_eV": [0.366, 0.395, 0.361], "(0/-1)_above_the_valence_band_eV": [0.792, 0.893, 0.842]}}, "run_times": ["r²SCAN relaxation and search for lower states of the perfect supercell, in the DFT code (256 atoms): 229 s on 16 vCPUs (AMD EPYC).", "r²SCAN relaxation, in the DFT code, 7 runs (257 atoms): 266 to 947 s each on 16 vCPUs (AMD EPYC 9755).", "HSE06 relaxation and search for lower states of the perfect supercell, in the DFT code (256 atoms): 48 s on one H200.", "HSE06 relaxation and search for lower states, in the DFT code, 3 runs (257 atoms): 74 to 132 s each on one H100.", "HSE06 relaxations and searches for lower states under strain of the perfect supercell, in the DFT code, 6 runs (256 atoms): 83 to 147 s each on one H200.", "HSE06 relaxations and searches for lower states under strain, in the DFT code, 3 runs (257 atoms): 434 to 520 s each on one H100.", "r²SCAN relaxation, in the DFT code (257 atoms): 300 s on 8 vCPUs (AMD EPYC 9755).", "HSE06 relaxation, in the DFT code, 2 runs (257 atoms): 19 to 42 s each on one H100.", "DD-r²SCAN relaxation and search for lower states of the perfect supercell, in the DFT code (256 atoms): 62 s on one H200.", "DD-r²SCAN relaxation and search for lower states, in the DFT code, 3 runs (257 atoms): 86 to 129 s each on one H100.", "r²SCAN relaxation and search for lower states, in the DFT code, 3 runs (257 atoms): 860 to 1,193 s each on 16 vCPUs (AMD EPYC 9755)."]}